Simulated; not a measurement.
{"formula": "BaLaInO4", "space_group": "P2_1/c", "property": "band gap", "method": {"name": "HSE06, without phonons or spin–orbit coupling, but for the values that name the coupling", "program": "dft"}, "notes": ["Coordinates of k are in the reciprocal axes of the conventional cell."], "caution": "The crystal's structure or ground state is in some doubt; see the notes after the results.", "structure": {"cell": {"a": 9.178, "b": 6.134, "c": 8.33, "beta": 103.15}, "sites": [["Ba", "4e", 0.1443, 0.2494, 0.0277], ["La", "4e", 0.4506, 0.7482, 0.6094], ["In", "4e", 0.1657, 0.7463, 0.2931], ["O", "4e", 0.0116, 0.0122, 0.226], ["O", "4e", 0.1756, 0.6947, 0.0456], ["O", "4e", 0.3518, 0.0001, 0.8676], ["O", "4e", 0.3773, 0.5374, 0.8302]], "relaxed_in": "r²SCAN", "starting_structure": "a guess, made by putting other elements into another crystal's structure, and relaxing or resizing it with learned potentials"}, "values": {"band_gap_eV": 4.22, "gap_type": "indirect", "valence_top_at": "zone-boundary point k = (0.5, 0, 0)", "conduction_bottom_at": "Γ", "least_direct_gap_eV": 4.3, "least_direct_gap_at": "Γ", "band_gap_with_spin_orbit_eV": 4.22}, "ground_state": {"method": "r²SCAN", "program": "dft", "energy_above_hull_meV_per_atom": 0, "band_gap_eV": 3.41, "magnetic_order": "none"}, "notes_on_the_results": {"notes": ["Spin–orbit coupling doesn't change the gap in r²SCAN on this structure, and so is taken not to change HSE06's.", "The remaining notes are on the crystal's structure and ground state.", "Learned potentials relaxed some other structures of this formula and put them higher, and DFT didn't calculate them, so one may still be lower."], "on_the_method": {"known_error": "In our tests on crystals other than halides to which it gave 4 to 6 eV, HSE06 missed 14 measured band gaps by 0.4 eV on average, nearly always too narrow, and 28 edges of absorption by as much, either way."}}, "run_times": {"this_property": ["HSE06 single point with band energies (28 atoms, 12 k-points, bands at 6 k-points): 42 s on 16 vCPUs (AMD EPYC).", "r²SCAN+SOC single point with band energies (28 atoms, 24 k-points, with a search for the band edges over many further k-points): 47 s on 16 vCPUs (AMD EPYC).", "Together these used 24 vCPU-minutes.", "Of these, the runs added for a study of the band edges with spin–orbit coupling (methods run: r²SCAN+SOC) used 13 vCPU-minutes.", "A calculation may also rest on runs that weren't added for it."]}}